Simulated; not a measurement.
{"material": "P6₃mc CdS(0001)A on R-3c Ga₂O₃(0001)", "family": "junctions of semiconductors and insulators", "design": {"substrate": "Ga2O3 R-3c", "film": "CdS", "fit": 1}, "method": "One abrupt interface between two stoichiometric slabs in vacuum, at 0 K, with the film strained to the substrate. Indices are on the axes of each space group's standard setting. Each crystal was relaxed beforehand in r²SCAN+rVV10 in VASP. The learned potential PET-MAD ranked its faces and endings, and with D3 chose the arrangement, and but for magnetic metals and some other magnets set the film's thinning and inner displacements and each slab's far face, which DFT holds as they are. r²SCAN+rVV10 in our DFT code (PAW, 480 eV, dipole correction) relaxed up to 6 Å on each side of the interface, and the same atoms of each slab alone, for up to three pairs of endings. The values are those of the pair with the highest work of separation less the cost of its two cuts, which is the potential's less what the bare slabs gain in DFT. Band edges are those of the unstrained bulk crystals in HSE06, plus any spin–orbit shift from r²SCAN in VASP, lined up by the atoms' potentials in each slab's middle, and followed to the interface along any field there.", "check_against_measurements": {"summary": "The valence offsets were compared with published measurements on 103 pairs, whatever face was measured, and the conduction offsets on 40, many of them derived from measured gaps. They were 0.91 and 0.93 eV off (root mean square). Half of the valence offsets were within 0.38 eV, but 19 missed by over 1 eV, and the worst by 3.9 eV. Sorted afterwards, those with a face that is said to be made neutral by a partly filled plane, or with a warning of a field, did no better than predicting no change, and those with a gap of over 6 eV were about 1.2 eV off. The work and the dipole are unchecked. About a fifth of the library was added after this comparison: most of its magnets, ordered alloys and semimetals, every crystal of over 24 atoms, and those with Pr, Nd or a noble gas.", "properties": {"valence offset": {"bar": "missed, with a mean error in a change of 0.92 eV, against a bar of 0.35 and 1.76 for predicting no change", "least_change_taken_as_resolved": "0.95 eV"}, "conduction offset": {"bar": "missed, with a mean error in a change of 0.70 eV, against a bar of 0.35 and 1.42 for predicting no change", "least_change_taken_as_resolved": "0.95 eV"}}}, "known_limit": "Our DFT code often warns that a k-mesh, which is shifted off Γ, lacks the crystal's symmetry. For 107 bulk crystals with that warning, the HSE06 gaps were within 0.1 eV of VASP's. Its effect on the slabs is untested.", "warnings": ["Nothing tests how far the two crystals would react in time, or whether this interface could be grown. Other faces, endings or oxygen contents can give very different values."], "caution": "Some of these results are doubtful; see the notes after them.", "substrate": {"formula": "Ga2O3", "space_group": "R-3c", "lattice_lengths_A": [4.985, 4.985, 13.421], "face": "(0001)", "cells_in_the_ending": 1, "outer_planes_before_relaxing": "Ga, O₃ at 0.8 Å, Ga at 1.6 Å, Ga at 2.2 Å", "on_the_relaxed_bare_face": "each element's outermost atom lies at a depth of 0.0 Å for Ga and 0.1 Å for O", "hse06_gap_eV": 4.63, "r2scan_rvv10_gap_without_spin_orbit_coupling_eV": 3.53, "spin_orbit_coupling_included": true, "bare_ionisation_energy_eV": 7.95, "bare_electron_affinity_eV": 3.32}, "film": {"formula": "CdS", "space_group": "P6_3mc", "lattice_lengths_A": [4.149, 4.149, 6.761], "face": "(0001)A", "cells_in_the_ending": 4, "outer_planes_before_relaxing": "Cd₃, S₄ at 0.8 Å", "on_the_relaxed_bare_face": "each element's outermost atom lies at a depth of 0.0 Å for S and 0.0 Å for Cd", "note": "The lattice lengths are the unstrained crystal's, and the bare levels the strained film's.", "hse06_gap_eV": 2.19, "r2scan_rvv10_gap_without_spin_orbit_coupling_eV": 1.59, "spin_orbit_coupling_included": true, "bare_ionisation_energy_eV": 6.28, "bare_electron_affinity_eV": 4.09}, "fit": "4 cells of CdS(0001)A on 3 of Ga₂O₃(0001), with [2-1-10] along [10-10], in 64.6 Å² and 176 atoms; the film is strained by +4.1% and +4.1% in the plane and −4.0% along its normal", "values": {"valence_offset_eV": 1.46, "conduction_offset_eV": -0.98, "work_of_separation_J_per_m2": 1.09, "shortest_distance_across_A": 2.32, "interface_dipole_eV": -0.2, "alignment": "straddling (type I), with the lower conduction edge in CdS and the higher valence edge in CdS"}, "standard_errors": {"valence_offset_eV": 0.13, "conduction_offset_eV": 0.13, "interface_dipole_eV": 0.13}, "definitions": {"valence_offset_eV": "The film's valence edge less the substrate's.", "conduction_offset_eV": "The film's conduction edge less the substrate's.", "work_of_separation_J_per_m2": "The energy to part the interface into two relaxed slabs, with the film still strained.", "shortest_distance_across_A": "The shortest distance between an atom of the substrate and one of the film.", "interface_dipole_eV": "How far joining raises the film's levels against the substrate's, from where a common vacuum level puts them.", "standard_errors": "Rough allowances for tied endings, a field in a slab, charge in r²SCAN's bands or a semimetal's gap on the k-mesh. They aren't statistical, and leave out the method's own error."}, "search": ["the learned potential PET-MAD, with D3's dispersion, relaxed 32 placings of 2 pairs of endings, and has a work of separation of 1.05 J/m² for this one", "Ga₂O₃ ends, before relaxing and in one cell of its face, in Ga, O₃ at 0.8 Å, Ga at 1.6 Å, Ga at 2.2 Å", "CdS(0001)A is made neutral by a partly filled outer plane, and ends, before relaxing and in 4 cells of its face, in Cd₃, S₄ at 0.8 Å"], "other_endings": ["in the same DFT with CdS ending in S, Cd₄ at 2.5 Å, which ranks 0.83 J/m² behind: valence offset +0.36 eV, conduction offset −2.08 eV, dipole −0.97 eV and work of separation 0.51 J/m², with a bare ionisation energy of 6.62 eV for CdS and S–Ga nearest across (its joined cell's furthest atom, of S, moved 2.84 Å; less sure, for a field in a slab, states deep in a bare slab's gap, a rearranged joined cell and a rearranged bare slab)"], "bonding": "shortest distance across 2.32 Å (S–Ga, the film's atom first); contacts within 1.17 times their covalent radii and 0.7 Å of both atoms' shortest: S–Ga 4.6 per nm² at 2.32 Å, Cd–O 7.7 per nm² at 2.33–2.44 Å", "structure": {"cell_A": [[0.0, 8.635, 0.0], [-7.478, -4.318, 0.0], [0.0, 0.0, 51.84]], "symbols": "Ga O O O Ga Ga O O O Ga Ga O O O Ga Ga O O O Ga Ga O O O Ga Ga O O O Ga Ga O O O Ga Ga O O O Ga Ga O O O Ga Ga O O O Ga Ga O O O Ga Ga O O O Ga Ga O O O Ga Ga O O O Ga Ga O O O Ga Ga O O O Ga Ga O O O Ga Ga O O O Ga Ga O O O Ga Ga O O O Ga Ga O O O Ga Ga O O O Ga Ga O O O Ga Ga O O O Ga Cd S S S S Cd Cd Cd Cd S S S S Cd Cd Cd Cd S S S S Cd Cd Cd Cd S S S S Cd Cd Cd Cd S S S S Cd Cd Cd Cd S S S S Cd Cd Cd Cd S S S S Cd Cd Cd", "substrate_atoms": 120, "positions_from_the_learned_potential_A": [[-4.99, 2.88, 6.55], [-3.22, 2.94, 6.68], [-5.92, 4.38, 6.68], [-0.83, 1.32, 6.68], [-2.49, 1.44, 7.57], [-2.49, 4.32, 7.92], [-1.73, 2.78, 8.92], [-4.03, 1.43, 8.92], [-1.72, 0.11, 8.92], [-4.99, 2.88, 9.78], [-2.49, 1.44, 10.34], [-5.74, 1.57, 11.17], [-3.47, 2.88, 11.17], [-5.74, 4.19, 11.17], [-2.49, 4.32, 11.99], [-4.99, 2.88, 12.58], [-4.23, 1.31, 13.41], [-4.01, 4.32, 13.41], [-1.74, 3.01, 13.41], [-2.49, 1.44, 14.23], [-2.49, 4.32, 14.82], [-3.25, 0.13, 15.64], [-0.98, 1.44, 15.64], [-3.25, 2.75, 15.64], [-4.99, 2.88, 16.47], [-2.49, 1.44, 17.06], [-4.23, 4.19, 17.89], [-6.5, 2.89, 17.88], [-4.23, 1.58, 17.86], [-2.49, 4.32, 18.71], [-4.98, 2.89, 19.29], [-3.24, 3.01, 20.12], [-5.96, 4.32, 20.16], [-0.77, 1.31, 20.17], [-2.49, 1.43, 21.02], [-2.49, 4.33, 21.51], [-1.74, 2.79, 22.39], [-4.0, 1.36, 22.21], [-1.71, 0.06, 22.44], [-4.86, 2.8, 22.89], [-0.0, 2.88, 6.55], [-5.71, -1.38, 6.68], [-0.94, 4.38, 6.68], [-3.32, 5.63, 6.68], [-4.99, 5.76, 7.57], [-4.99, 0.0, 7.92], [-4.22, -1.54, 8.92], [-6.53, -2.88, 8.92], [-4.21, 4.42, 8.92], [-0.0, 2.88, 9.78], [-4.99, -2.88, 10.34], [-0.76, 1.57, 11.17], [-5.97, -1.44, 11.17], [-0.76, 4.19, 11.17], [-4.99, -0.0, 11.99], [-0.0, 2.88, 12.58], [-6.72, -3.01, 13.41], [-6.5, -0.0, 13.41], [-4.23, -1.31, 13.41], [-4.99, 5.76, 14.23], [-4.99, -0.0, 14.82], [-5.74, 4.45, 15.64], [-3.47, 5.76, 15.64], [-5.74, -1.57, 15.64], [-0.0, 2.88, 16.47], [-4.99, 5.76, 17.06], [-6.73, -0.13, 17.86], [-1.51, 2.88, 17.89], [-6.73, -2.76, 17.88], [-4.99, 0.0, 18.65], [-0.01, 2.88, 19.29], [-5.75, -1.34, 20.08], [-0.97, 4.32, 20.13], [-3.26, 5.63, 20.14], [-5.0, -2.88, 21.04], [-4.98, 0.0, 21.38], [-4.32, -1.52, 22.28], [-6.57, -2.87, 22.42], [-4.19, 4.44, 22.41], [-7.45, -1.3, 22.84], [-2.49, 7.2, 6.55], [-0.73, 7.26, 6.68], [-3.43, 0.06, 6.68], [-5.82, 1.32, 6.68], [-0.0, 5.76, 7.57], [-0.0, 0.0, 7.92], [-6.71, 2.78, 8.92], [-1.54, 5.75, 8.92], [-6.7, 0.11, 8.92], [-2.49, -1.44, 9.78], [-0.0, 5.76, 10.34], [-3.25, 5.89, 11.17], [-0.98, 7.2, 11.17], [-3.25, -0.13, 11.17], [-0.0, 8.64, 11.99], [-2.49, 7.2, 12.58], [-1.74, 5.63, 13.41], [-1.51, -0.0, 13.41], [-6.72, 3.01, 13.41], [-0.0, 5.76, 14.23], [-0.0, 8.64, 14.82], [-0.76, 4.45, 15.64], [-5.97, 1.44, 15.64], [-0.76, 7.07, 15.64], [-2.49, 7.2, 16.47], [-0.0, 5.76, 17.06], [-1.72, -0.13, 17.88], [-4.0, -1.44, 17.86], [-1.73, 5.88, 17.89], [-7.48, 4.32, 18.72], [-2.49, 7.19, 19.29], [-0.75, 7.32, 20.16], [-3.44, 0.0, 20.06], [-5.77, 1.33, 20.05], [-7.47, 1.45, 21.02], [-0.01, 8.62, 21.55], [-6.66, 2.8, 22.43], [-1.53, 5.74, 22.39], [-6.64, 0.2, 22.26], [-2.63, -1.49, 22.91], [-2.54, 4.49, 45.29], [-3.73, 2.44, 44.46], [-3.72, -2.09, 44.45], [-0.04, 0.18, 44.64], [-0.17, 4.49, 44.46], [-5.03, 0.17, 43.95], [-5.25, 4.49, 43.65], [-1.17, 6.84, 43.64], [-1.19, 2.14, 43.64], [-5.03, 0.17, 41.36], [-5.03, 4.49, 41.13], [-1.28, 6.66, 41.13], [-1.28, 2.32, 41.13], [-3.78, 2.33, 40.53], [-3.78, -1.99, 40.53], [-0.04, 0.17, 40.53], [-0.04, 4.49, 40.53], [-3.78, 2.33, 37.97], [-3.78, -1.99, 37.97], [-0.04, 0.17, 37.97], [-0.04, 4.49, 37.97], [-5.03, 0.17, 37.29], [-5.03, 4.49, 37.29], [-1.29, 6.65, 37.29], [-1.29, 2.33, 37.29], [-5.03, 0.17, 34.73], [-5.03, 4.49, 34.73], [-1.29, 6.65, 34.73], [-1.29, 2.33, 34.73], [-3.78, 2.33, 34.05], [-3.78, -1.99, 34.05], [-0.04, 0.17, 34.05], [-0.04, 4.49, 34.05], [-3.78, 2.33, 31.49], [-3.78, -1.99, 31.49], [-0.04, 0.17, 31.49], [-0.04, 4.49, 31.49], [-5.03, 0.17, 30.8], [-5.03, 4.49, 30.8], [-1.29, 6.65, 30.8], [-1.29, 2.33, 30.8], [-5.03, 0.22, 28.24], [-5.01, 4.69, 28.26], [-1.18, 6.56, 28.27], [-1.42, 2.25, 28.25], [-3.92, 2.5, 27.55], [-3.64, -1.81, 27.55], [-0.03, 0.15, 27.62], [-0.05, 4.31, 27.63], [-4.32, 2.18, 25.05], [-3.09, 6.46, 25.08], [-7.45, 4.22, 25.14], [-7.45, -0.79, 25.09], [-5.29, 5.53, 24.35], [-0.07, 5.98, 24.29], [-2.04, 1.38, 24.37]], "relaxed_positions_A": [[-4.99, 2.88, 6.55], [-3.22, 2.94, 6.68], [-5.92, 4.38, 6.68], [-0.83, 1.32, 6.68], [-2.49, 1.44, 7.57], [-2.49, 4.32, 7.92], [-1.73, 2.78, 8.92], [-4.03, 1.43, 8.92], [-1.72, 0.11, 8.92], [-4.99, 2.88, 9.78], [-2.49, 1.44, 10.34], [-5.74, 1.57, 11.17], [-3.47, 2.88, 11.17], [-5.74, 4.19, 11.17], [-2.49, 4.32, 11.99], [-4.99, 2.88, 12.58], [-4.23, 1.31, 13.41], [-4.01, 4.32, 13.41], [-1.74, 3.01, 13.41], [-2.49, 1.44, 14.23], [-2.49, 4.32, 14.82], [-3.25, 0.13, 15.64], [-0.98, 1.44, 15.64], [-3.25, 2.75, 15.64], [-4.99, 2.88, 16.47], [-2.49, 1.44, 17.06], [-4.23, 4.19, 17.89], [-6.5, 2.89, 17.88], [-4.23, 1.58, 17.86], [-2.49, 4.31, 18.71], [-4.98, 2.89, 19.29], [-3.24, 3.01, 20.12], [-5.96, 4.33, 20.15], [-0.77, 1.31, 20.16], [-2.49, 1.43, 21.02], [-2.49, 4.33, 21.5], [-1.74, 2.79, 22.38], [-4.0, 1.36, 22.21], [-1.71, 0.05, 22.43], [-4.86, 2.79, 22.89], [-0.0, 2.88, 6.55], [-5.71, -1.38, 6.68], [-0.94, 4.38, 6.68], [-3.32, 5.63, 6.68], [-4.99, 5.76, 7.57], [-4.99, 0.0, 7.92], [-4.22, -1.54, 8.92], [-6.53, -2.88, 8.92], [-4.21, 4.42, 8.92], [-0.0, 2.88, 9.78], [-4.99, -2.88, 10.34], [-0.76, 1.57, 11.17], [-5.97, -1.44, 11.17], [-0.76, 4.19, 11.17], [-4.99, 0.0, 11.99], [0.0, 2.88, 12.58], [-6.72, -3.01, 13.41], [-6.5, 0.0, 13.41], [-4.23, -1.31, 13.41], [-4.99, 5.76, 14.23], [-4.99, 0.0, 14.82], [-5.74, 4.45, 15.64], [-3.47, 5.76, 15.64], [-5.74, -1.57, 15.64], [0.0, 2.88, 16.47], [-4.99, 5.76, 17.06], [-6.73, -0.13, 17.86], [-1.51, 2.88, 17.89], [-6.73, -2.76, 17.88], [-4.98, 0.0, 18.65], [-0.01, 2.87, 19.29], [-5.75, -1.34, 20.07], [-0.97, 4.32, 20.13], [-3.26, 5.63, 20.14], [-5.0, -2.88, 21.03], [-4.98, 0.0, 21.38], [-4.32, -1.52, 22.28], [-6.58, -2.87, 22.4], [-4.19, 4.43, 22.4], [-7.45, -1.3, 22.83], [-2.49, 7.2, 6.55], [-0.73, 7.26, 6.68], [-3.43, 0.06, 6.68], [-5.82, 1.32, 6.68], [-0.0, 5.76, 7.57], [-0.0, 0.0, 7.92], [-6.71, 2.78, 8.92], [-1.54, 5.75, 8.92], [-6.7, 0.11, 8.92], [-2.49, -1.44, 9.78], [-0.0, 5.76, 10.34], [-3.25, 5.89, 11.17], [-0.98, 7.2, 11.17], [-3.25, -0.13, 11.17], [0.0, 8.64, 11.99], [-2.49, 7.2, 12.58], [-1.74, 5.63, 13.41], [-1.51, 0.0, 13.41], [-6.72, 3.01, 13.41], [0.0, 5.76, 14.23], [0.0, 8.64, 14.82], [-0.76, 4.45, 15.64], [-5.97, 1.44, 15.64], [-0.76, 7.07, 15.64], [-2.49, 7.2, 16.47], [0.0, 5.76, 17.06], [-1.72, -0.13, 17.88], [-4.0, -1.44, 17.86], [-1.73, 5.88, 17.89], [-7.48, 4.32, 18.71], [-2.49, 7.19, 19.29], [-0.75, 7.32, 20.15], [-3.44, 0.0, 20.06], [-5.77, 1.33, 20.05], [-7.46, 1.45, 21.01], [-0.01, 8.62, 21.54], [-6.66, 2.8, 22.41], [-1.53, 5.74, 22.38], [-6.64, 0.2, 22.26], [-2.63, -1.49, 22.91], [-2.54, 4.5, 45.31], [-3.72, 2.44, 44.48], [-3.72, -2.09, 44.47], [-0.04, 0.18, 44.65], [-0.16, 4.49, 44.48], [-5.02, 0.17, 43.96], [-5.25, 4.5, 43.66], [-1.17, 6.84, 43.65], [-1.19, 2.14, 43.66], [-5.02, 0.17, 41.38], [-5.03, 4.49, 41.14], [-1.28, 6.66, 41.14], [-1.28, 2.33, 41.14], [-3.78, 2.33, 40.55], [-3.78, -1.98, 40.55], [-0.04, 0.17, 40.55], [-0.04, 4.49, 40.55], [-3.78, 2.33, 37.99], [-3.78, -1.98, 37.99], [-0.04, 0.18, 37.99], [-0.04, 4.49, 37.99], [-5.02, 0.18, 37.3], [-5.02, 4.49, 37.3], [-1.29, 6.65, 37.3], [-1.29, 2.33, 37.3], [-5.02, 0.17, 34.74], [-5.02, 4.49, 34.74], [-1.28, 6.65, 34.74], [-1.28, 2.33, 34.74], [-3.78, 2.33, 34.06], [-3.78, -1.98, 34.06], [-0.04, 0.17, 34.06], [-0.04, 4.49, 34.06], [-3.78, 2.33, 31.5], [-3.78, -1.98, 31.5], [-0.04, 0.18, 31.5], [-0.04, 4.49, 31.5], [-5.02, 0.18, 30.81], [-5.02, 4.49, 30.81], [-1.29, 6.65, 30.81], [-1.29, 2.33, 30.81], [-5.03, 0.23, 28.26], [-5.01, 4.7, 28.28], [-1.18, 6.55, 28.29], [-1.43, 2.25, 28.28], [-3.93, 2.51, 27.54], [-3.64, -1.8, 27.54], [-0.03, 0.15, 27.61], [-0.04, 4.3, 27.61], [-4.32, 2.17, 25.06], [-3.08, 6.47, 25.08], [-7.45, 4.23, 25.13], [-7.46, -0.78, 25.09], [-5.29, 5.53, 24.33], [-0.06, 5.98, 24.28], [-2.05, 1.38, 24.35]], "largest_force_eV_per_A": 0.036}, "notes_on_the_results": {"warnings": ["The slab of CdS carries a field, by which its levels are put 0.89 eV higher at the interface than in its middle. The values are less sure for that.", "Alone, the slab of CdS has states deep in its gap, as a face that isn't fully reconstructed does. Its bare levels, the dipole and the work may therefore be far from a real surface's, and so may the line-up where the crystals hardly bond.", "The joined cell has rearranged, moving an atom of Cd in CdS by 1.4 Å, and another search could end elsewhere."]}, "run_times": ["structure search with the learned potential PET-MAD and D3 (176 atoms): 400 s on 16 vCPUs (Intel Xeon).", "r²SCAN+rVV10 potentials and edges of a bulk crystal in our DFT code, 2 runs (4 to 10 atoms): 5 s each on 16 vCPUs (AMD EPYC, Intel Xeon).", "HSE06 band edges of a bulk crystal in our DFT code, 2 runs (4 to 10 atoms): 7 to 23 s each on 16 vCPUs (AMD EPYC, Intel Xeon).", "r²SCAN+rVV10 relaxation of a slab in our DFT code, 5 runs (56 to 176 atoms): 40 to 488 s each on 16 vCPUs (AMD EPYC, Intel Xeon).", "r²SCAN+rVV10 single point of a slab in our DFT code, 5 runs (56 to 176 atoms): 59 to 480 s each on 16 vCPUs (AMD EPYC, Intel Xeon)."]}